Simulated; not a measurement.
{"series": "Adsorption of SiH(NMe2)3 on monoclinic HfO₂(-111)", "what_changes": "how the surface is ended", "about": "These values are gathered from the members' own records, and the series may have further members that aren't given here. A pair of members is compared in the methods that have both. The methods disagree on it if two put it in opposite orders, each by more than any stated margin, and it's otherwise too close to tell if one is within that margin. Signs are counted likewise. A percentage is null where the mean size is within the margin. Agreement between methods doesn't show that they're right.", "quantities": [{"quantity": "adsorption energy, in eV", "methods_and_checks": ["Plane-wave PAW DFT, with one adsorbate in a periodic slab's cell. A learned potential proposed the poses, r²SCAN+rVV10 relaxed the best, and the other functionals took its lowest structure, which they relaxed again on metals and left as it was elsewhere, so another form may be lower in them. Each value is for the lowest structure found in which the adsorbate stays whole, counted from the clean slab and the free adsorbate, and is negative for binding. A member that reacted in every start, or in effect in its lowest structure, is missing. Reactions weren't searched for and no barrier was calculated, so a member with no remark on a lower product may be only metastable too. Members can also differ in their cell, as each one's coverage shows, and unlike surfaces in their slab's thickness and in how fully they're ended."], "members": [{"member": "bare monoclinic HfO₂(-111)", "note": "0.8 per nm²; H bonded to the surface's Hf at 1.99 Å; its class is unchecked against measurements", "r²SCAN+rVV10": -2.04, "rev-vdW-DF2": -1.56, "RPBE-D3": -1.52, "HSE06-D3": -2.24, "ωB97M-V": -2.16}, {"member": "chlorinated monoclinic HfO₂(-111), with 2.3 terminal Cl and 6.9 bridging Cl per nm²", "note": "0.8 per nm²; no bond to the surface; its class is unchecked against measurements", "r²SCAN+rVV10": -0.66, "rev-vdW-DF2": -0.58, "RPBE-D3": -0.64, "HSE06-D3": -0.82, "ωB97M-V": -0.77}, {"member": "fluorinated monoclinic HfO₂(-111), with 18.3 F per nm²", "note": "0.8 per nm²; N bonded to the surface's Hf at 2.33 Å, with 2 Hf–O and 4 Hf–F bonds of the slab opened; counted from a metastable form of the clean slab; its class is unchecked against measurements", "r²SCAN+rVV10": -1.62, "rev-vdW-DF2": -1.67, "RPBE-D3": -2.09, "HSE06-D3": -1.87, "ωB97M-V": -1.69}, {"member": "hydroxylated monoclinic HfO₂(-111), with 2.3 terminal OH and 2.3 bridging OH per nm²", "note": "0.8 per nm²; N bonded to the surface's Hf at 2.53 Å, hydrogen-bonded; its class is unchecked against measurements", "r²SCAN+rVV10": -1.37, "rev-vdW-DF2": -1.04, "RPBE-D3": -1.15, "HSE06-D3": -1.45, "ωB97M-V": -1.48}, {"member": "hydroxylated monoclinic HfO₂(-111), with 2.3 terminal OH, 2.3 bridging OH and 2.3 H₂O per nm²", "note": "0.8 per nm²; H partly bonded to the surface's Hf at 2.59 Å, hydrogen-bonded; its class is unchecked against measurements", "r²SCAN+rVV10": -0.99, "rev-vdW-DF2": -0.79, "RPBE-D3": -0.87, "HSE06-D3": -1.04, "ωB97M-V": -0.99}], "agreement": {"margin": 0.05, "all methods": {"on_each_member's_sign": {"agree": 5, "disagree": 0}, "on_each_pair's_order": {"agree": 9, "disagree": 1}}, "rev-vdW-DF2 against r²SCAN+rVV10": {"on_each_member's_sign": {"agree": 5, "disagree": 0}, "on_each_pair's_order": {"agree": 9, "disagree": 1}, "mean_difference": 0.208, "mean_absolute_difference_as_percent_of_the_mean_size": 17.1, "mean_absolute_difference_in_changes_between_members_as_percent_of_their_mean_size": 38.6}, "RPBE-D3 against r²SCAN+rVV10": {"on_each_member's_sign": {"agree": 5, "disagree": 0}, "on_each_pair's_order": {"agree": 9, "disagree": 1}, "mean_difference": 0.082, "mean_absolute_difference_as_percent_of_the_mean_size": 20.2, "mean_absolute_difference_in_changes_between_members_as_percent_of_their_mean_size": 64.3}, "HSE06-D3 against r²SCAN+rVV10": {"on_each_member's_sign": {"agree": 5, "disagree": 0}, "on_each_pair's_order": {"agree": 10, "disagree": 0}, "mean_difference": -0.148, "mean_absolute_difference_as_percent_of_the_mean_size": 11.1, "mean_absolute_difference_in_changes_between_members_as_percent_of_their_mean_size": 15.3}, "ωB97M-V against r²SCAN+rVV10": {"on_each_member's_sign": {"agree": 5, "disagree": 0}, "on_each_pair's_order": {"agree": 10, "disagree": 0}, "mean_difference": -0.082, "mean_absolute_difference_as_percent_of_the_mean_size": 6.1, "mean_absolute_difference_in_changes_between_members_as_percent_of_their_mean_size": 8.3}}}]}